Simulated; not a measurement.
{"material": "Pnma Pt₂Ge₃(100) on P6₃/mmc MoTe₂(0001)", "family": "metals on semiconductors and insulators", "design": {"substrate": "MoTe2", "film": "Pt2Ge3", "fit": 1}, "method": "One abrupt interface between two stoichiometric slabs in vacuum, at 0 K, with the film strained to the substrate. Indices are on the axes of each space group's standard setting. Each crystal was relaxed beforehand in r²SCAN+rVV10 in VASP. The learned potential PET-MAD ranked its faces and endings, and with D3 chose the arrangement, and but for magnetic metals and some other magnets set the film's thinning and inner displacements and each slab's far face, which DFT holds as they are. r²SCAN+rVV10 in our DFT code (PAW, 480 eV, dipole correction) relaxed up to 6 Å on each side of the interface, and the same atoms of each slab alone, for up to three pairs of endings. The values are those of the pair with the highest work of separation less the cost of its two cuts, which is the potential's less what the bare slabs gain in DFT. Band edges are those of the unstrained bulk crystals in HSE06, plus any spin–orbit shift from r²SCAN in VASP, lined up by the atoms' potentials in each slab's middle, and followed to the interface along any field there.", "check_against_measurements": {"summary": "The barriers were compared with published measurements on 249 pairs, whatever face was measured and with a pair's two barriers related by its measured gap, and were 0.45 eV off for electrons and 0.53 for holes (root mean square), with the largest misses on wide gaps. Their differences between two substrates under one metal beat predicting none, though for electrons only narrowly without the gaps of over 5 eV, but those between two metals on one substrate didn't: they were 0.44 eV off against 0.38, though 70% of those measured at 0.2 eV or more had the right sign. The works were compared with those of 62 pairs, mostly from liquid drops on ceramics or glass and then raised by 28% (the median by which the solid metals' calculated surface energies exceed their liquids' measured surface tensions), and were 0.76 J/m² too high on average, most of all on nitrides, SiC and diamond, and their differences were worse than predicting none (1.04 against 0.54 J/m²). The dipole is unchecked. Where two metals' barriers were calculated to differ by 0.65 eV or more, the measured difference was typically a third of that, so a ranking of metals is the calculation's, and may not hold in real contacts. The 25 electron barriers that were calculated at 0.6 eV or less, with 1.5 eV or more for holes, were 0.5 eV too low on average. About a fifth of the library was added after this comparison: most of its magnets, ordered alloys and semimetals, every crystal of over 24 atoms, and those with Pr, Nd or a noble gas. Eleven electron barriers with those metals, seven of them Cr's, were then 0.77 eV off, or 0.43 without Cr on BN, which was 2.2 eV too low. Three more were stopped unfinished.", "properties": {"electron barrier": {"bar": "missed, with an error in a change of substrate of 0.63 eV, against a bar of 0.40 and 1.31 for predicting no change", "least_change_taken_as_resolved": "0.65 eV"}, "hole barrier": {"bar": "missed, with an error in a change of substrate of 0.80 eV, against a bar of 0.40 and 1.71 for predicting no change", "least_change_taken_as_resolved": "0.8 eV"}}, "failed": {"a barrier's change between two metals on one substrate": "an error of 0.44 eV, against a bar of 0.40 and 0.38 for predicting no change", "work of separation": "an error in a change of 1.04 J/m², against a bar of 0.45 and 0.54 for predicting no change"}}, "known_limit": "Against measurements of liquid metals on crystals with a gap, this method's works of separation did worse than predicting no change. They are those of ideal, clean faces, and can be many times the measured ones, above all on diamond, SiC and nitrides.", "warnings": ["Nothing tests how far the two crystals would react in time, or whether this interface could be grown. Other faces, endings or oxygen contents can give very different values."], "substrate": {"formula": "MoTe2", "space_group": "P6_3/mmc", "lattice_lengths_A": [3.546, 3.546, 14.239], "face": "(0001)", "cells_in_the_ending": 1, "outer_planes_before_relaxing": "Te, Mo at 1.8 Å", "on_the_relaxed_bare_face": "each element's outermost atom lies at a depth of 0.0 Å for Te and 1.8 Å for Mo", "hse06_gap_eV": 1.21, "r2scan_rvv10_gap_without_spin_orbit_coupling_eV": 0.9, "spin_orbit_coupling_included": true, "bare_ionisation_energy_eV": 5.14, "bare_electron_affinity_eV": 3.93}, "film": {"formula": "Pt2Ge3", "space_group": "Pnma", "lattice_lengths_A": [16.372, 3.434, 6.205], "face": "(100)", "cells_in_the_ending": 1, "outer_planes_before_relaxing": "Pt, Ge at 1.0 Å, Ge at 1.6 Å, Pt at 2.6 Å", "on_the_relaxed_bare_face": "each element's outermost atom lies at a depth of 0.0 Å for Pt and 0.7 Å for Ge", "note": "The lattice lengths are the unstrained crystal's, and the bare levels the strained film's.", "bare_work_function_eV": 4.69}, "fit": "1 cell of Pt₂Ge₃(100) on 2 of MoTe₂(0001), with [010] along [11-20], in 21.8 Å² and 44 atoms; the film is strained by +3.2% and −1.0% in the plane and −0.9% along its normal", "values": {"electron_barrier_eV": 0.62, "hole_barrier_eV": 0.59, "work_of_separation_J_per_m2": 1.1, "shortest_distance_across_A": 2.75, "interface_dipole_eV": 0.14}, "standard_errors": {}, "definitions": {"electron_barrier_eV": "The substrate's conduction edge less the Fermi level.", "hole_barrier_eV": "The Fermi level less the substrate's valence edge.", "work_of_separation_J_per_m2": "The energy to part the interface into two relaxed slabs, with the film still strained.", "shortest_distance_across_A": "The shortest distance between an atom of the substrate and one of the film.", "interface_dipole_eV": "How far joining raises the film's levels against the substrate's, from where a common vacuum level puts them."}, "search": ["the learned potential PET-MAD, with D3's dispersion, relaxed 32 placings of 2 pairs of endings, and has a work of separation of 1.11 J/m² for this one", "MoTe₂ ends, before relaxing and in one cell of its face, in Te, Mo at 1.8 Å", "Pt₂Ge₃ ends, before relaxing and in one cell of its face, in Pt, Ge at 1.0 Å, Ge at 1.6 Å, Pt at 2.6 Å"], "other_endings": ["in the same DFT with Pt₂Ge₃ ending in Ge, Ge at 0.7 Å, Pt₂ at 1.8 Å, Ge at 3.0 Å, which ranks 0.47 J/m² behind: electron barrier 0.55 eV, hole barrier 0.66 eV, dipole +0.31 eV and work of separation 0.63 J/m², with a bare work function of 4.79 eV for Pt₂Ge₃ and Ge–Te nearest across (its joined cell's furthest atom, of Ge, moved 0.14 Å)"], "bonding": "shortest distance across 2.75 Å (Pt–Te, the film's atom first); contacts within 1.17 times their covalent radii and 0.7 Å of both atoms' shortest: Pt–Te 13.8 per nm² at 2.75–2.78 Å, Ge–Te 4.6 per nm² at 2.99 Å", "structure": {"cell_A": [[3.546, 0.0, 0.0], [0.0, 6.142, 0.0], [0.0, 0.0, 56.0]], "symbols": "Te Mo Te Te Mo Te Te Mo Te Te Mo Te Te Mo Te Te Mo Te Te Mo Te Te Mo Te Ge Ge Pt Pt Ge Ge Pt Ge Ge Pt Ge Ge Pt Pt Ge Ge Pt Ge Ge Pt", "substrate_atoms": 24, "positions_from_the_learned_potential_A": [[1.77, 1.02, 7.11], [3.54, 2.05, 8.9], [1.77, 1.02, 10.7], [0.0, 2.05, 14.17], [1.77, 1.02, 15.97], [0.0, 2.05, 17.77], [1.77, 1.02, 21.29], [0.0, 2.05, 23.09], [1.77, 1.02, 24.88], [3.54, 1.99, 28.25], [1.77, 1.23, 30.19], [3.54, 2.02, 32.17], [3.54, 4.09, 7.11], [1.77, 5.12, 8.9], [3.54, 4.09, 10.7], [1.77, 5.12, 14.17], [3.55, 4.09, 15.97], [1.77, 5.12, 17.77], [3.55, 4.09, 21.29], [1.77, 5.12, 23.09], [3.55, 4.09, 24.88], [1.77, 5.13, 28.44], [3.54, 3.86, 30.11], [1.77, 5.14, 31.74], [3.54, 2.01, 48.89], [1.77, 5.16, 48.18], [1.77, 1.37, 47.19], [3.54, 3.77, 47.04], [3.54, 6.04, 45.97], [1.76, 3.12, 45.32], [1.76, 0.76, 44.32], [1.76, 4.63, 43.32], [3.54, 1.55, 42.78], [3.53, 3.84, 41.76], [3.53, 0.06, 40.78], [1.76, 2.98, 40.14], [1.76, 0.7, 39.1], [3.53, 4.42, 38.89], [3.54, 2.14, 37.85], [1.76, 5.05, 37.23], [1.76, 1.27, 36.21], [1.76, 3.55, 35.27], [3.54, 0.4, 34.76], [3.54, 4.32, 33.79]], "relaxed_positions_A": [[1.77, 1.02, 7.11], [3.54, 2.05, 8.9], [1.77, 1.02, 10.7], [0.0, 2.05, 14.17], [1.77, 1.02, 15.97], [0.0, 2.05, 17.77], [1.77, 1.02, 21.29], [0.0, 2.05, 23.09], [1.77, 1.02, 24.88], [3.54, 1.98, 28.26], [1.77, 1.33, 30.25], [3.54, 1.99, 32.29], [3.54, 4.09, 7.11], [1.77, 5.12, 8.9], [3.54, 4.09, 10.7], [1.77, 5.12, 14.17], [3.55, 4.09, 15.97], [1.77, 5.12, 17.77], [3.55, 4.09, 21.29], [1.77, 5.12, 23.09], [3.55, 4.09, 24.88], [1.77, 5.14, 28.55], [3.54, 3.77, 30.2], [1.77, 5.17, 31.75], [3.55, 2.02, 48.85], [1.77, 5.18, 48.15], [1.78, 1.39, 47.15], [3.54, 3.79, 47.01], [3.54, 6.05, 45.93], [1.77, 3.13, 45.29], [1.77, 0.78, 44.29], [1.77, 4.64, 43.29], [3.54, 1.57, 42.74], [3.54, 3.85, 41.73], [3.54, 0.08, 40.75], [1.77, 3.0, 40.11], [1.77, 0.72, 39.07], [3.54, 4.44, 38.85], [3.54, 2.17, 37.83], [1.77, 5.08, 37.19], [1.77, 1.28, 36.18], [1.77, 3.54, 35.24], [3.54, 0.35, 34.8], [3.54, 4.34, 33.72]], "largest_force_eV_per_A": 0.012}, "run_times": ["structure search with the learned potential PET-MAD and D3 (44 atoms): 92 s on 16 vCPUs (AMD EPYC).", "r²SCAN+rVV10 potentials and edges of a bulk crystal in our DFT code (6 atoms): 4 s on 16 vCPUs (AMD EPYC).", "HSE06 band edges of a bulk crystal in our DFT code (6 atoms): 31 s on 16 vCPUs (Intel Xeon).", "r²SCAN+rVV10 relaxation of a slab in our DFT code, 5 runs (20 to 44 atoms): 20 to 158 s each on 16 vCPUs (AMD EPYC, Intel Xeon).", "r²SCAN+rVV10 single point of a slab in our DFT code, 5 runs (20 to 44 atoms): 27 to 154 s each on 16 vCPUs (AMD EPYC, Intel Xeon)."]}